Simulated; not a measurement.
{"material": "amorphous Si₉₀Ti₁₀ oxynitride with 6% N", "family": "silicate, aluminate and oxynitride glasses", "design": {"Al": 0, "Mg": 0, "Sr": 0, "La": 0, "Y": 0, "Sc": 0, "Ta": 0, "Ti": 10, "nitrogen": 6}, "nominal_atomic_percent": {"Si": 30.59, "Ti": 3.4, "O": 62.05, "N": 3.96}, "method": "One small cell of this glass, which a learned potential quenched from the melt. r²SCAN in the DFT code relaxed the atoms without spin, in a cell whose volume the potential had set, and HSE06 was run on the result. A gap lies between a cell's highest filled and lowest empty levels at Γ, so tail and defect states count. The formation energy is from the elements' crystals and O₂ and N₂ molecules, with no correction. The quench is many orders of magnitude faster than any real melt's, and the glass has no hydrogen or pores, so a deposited film may be denser or lighter. This composition may crystallise, unmix or lose nitrogen when it is really melted.", "check_against_measurements": "None of these values has been checked against measurements.", "atoms_in_the_cell": {"N": 2, "O": 49, "Si": 24, "Ti": 2}, "shows_crystalline_order": false, "formation_energy_ev_per_atom": -2.858, "r2scan_gap_ev": 3.186, "hse06_gap_ev": 4.364, "relaxation": {"converged": true, "steps": 5, "energy_change_ev": -0.065, "largest_force_left_ev_per_angstrom": 0.033}, "structure_from_the_learned_potential": {"cubic_cell_side_angstrom": 10.482, "positions_angstrom": {"N": [[1.024, 10.1, 8.199], [1.966, 5.899, 1.918]], "O": [[9.502, 9.922, 3.353], [4.85, 2.559, 3.415], [9.178, 3.844, 0.125], [5.813, 7.315, 2.001], [5.675, 6.633, 9.963], [7.519, 2.925, 4.275], [1.589, 4.046, 6.564], [10.221, 2.962, 4.869], [7.098, 4.65, 9.069], [5.09, 9.815, 2.224], [6.887, 0.913, 7.767], [6.794, 8.752, 3.906], [4.216, 0.515, 7.45], [5.803, 6.804, 5.419], [0.782, 6.145, 5.334], [7.194, 5.26, 1.14], [0.646, 2.116, 0.181], [7.21, 7.054, 7.943], [5.061, 5.535, 7.561], [0.563, 9.514, 5.481], [4.221, 8.628, 4.461], [10.309, 9.744, 0.304], [9.306, 0.495, 6.773], [9.213, 8.676, 8.637], [3.083, 6.253, 9.943], [8.769, 5.089, 5.21], [9.647, 6.415, 7.32], [3.409, 5.657, 5.486], [8.814, 1.455, 1.187], [4.524, 5.12, 1.31], [2.372, 2.813, 4.385], [5.73, 1.445, 5.518], [8.909, 6.353, 9.865], [3.207, 0.426, 3.731], [5.551, 4.144, 5.402], [3.337, 8.66, 8.864], [2.951, 1.194, 9.918], [5.956, 9.377, 6.316], [1.005, 7.773, 9.595], [2.592, 3.848, 0.058], [1.285, 1.44, 6.351], [2.159, 6.573, 7.543], [9.174, 7.72, 5.029], [2.698, 2.078, 1.884], [8.361, 2.935, 6.766], [9.034, 1.749, 9.056], [7.557, 9.258, 1.388], [2.758, 8.65, 2.278], [0.538, 7.894, 3.268]], "Si": [[8.748, 7.143, 8.443], [1.792, 7.38, 2.454], [0.4, 0.118, 6.693], [10.16, 8.802, 4.319], [8.124, 4.998, 10.315], [8.716, 3.464, 5.26], [2.23, 2.326, 0.376], [4.957, 5.53, 5.931], [5.725, 8.375, 5.075], [6.36, 8.787, 2.34], [2.425, 7.304, 8.958], [0.152, 9.125, 9.311], [6.205, 5.956, 8.595], [5.69, 0.433, 6.773], [9.552, 2.294, 0.004], [8.376, 1.534, 7.605], [3.311, 2.007, 3.352], [5.92, 2.776, 4.628], [1.994, 5.608, 6.271], [5.778, 6.063, 1.009], [1.234, 2.827, 5.527], [2.976, 5.277, 0.747], [9.681, 6.33, 5.705], [3.804, 9.532, 3.18]], "Ti": [[9.1, 10.205, 1.592], [2.922, 10.423, 8.596]]}}, "structure_relaxed_by_dft": {"cubic_cell_side_angstrom": 10.482, "positions_angstrom": {"N": [[1.021, 10.107, 8.214], [1.951, 5.886, 1.874]], "O": [[9.528, 9.898, 3.345], [4.843, 2.577, 3.423], [9.162, 3.833, 0.151], [5.787, 7.308, 1.99], [5.7, 6.63, 9.96], [7.512, 2.946, 4.287], [1.608, 4.033, 6.578], [10.212, 2.979, 4.903], [7.103, 4.652, 9.062], [5.115, 9.823, 2.204], [6.876, 0.898, 7.778], [6.791, 8.749, 3.883], [4.213, 0.498, 7.433], [5.786, 6.82, 5.397], [0.771, 6.104, 5.342], [7.181, 5.244, 1.143], [0.637, 2.11, 0.171], [7.225, 7.049, 7.93], [5.059, 5.558, 7.558], [0.561, 9.525, 5.497], [4.23, 8.669, 4.437], [10.33, 9.731, 0.334], [9.297, 0.496, 6.78], [9.2, 8.682, 8.682], [3.108, 6.27, 9.929], [8.741, 5.092, 5.276], [9.671, 6.454, 7.332], [3.397, 5.67, 5.493], [8.817, 1.431, 1.21], [4.51, 5.099, 1.287], [2.359, 2.812, 4.386], [5.725, 1.452, 5.521], [8.892, 6.34, 9.871], [3.2, 0.437, 3.673], [5.539, 4.152, 5.415], [3.319, 8.68, 8.871], [2.938, 1.169, 9.942], [5.972, 9.382, 6.299], [1.001, 7.774, 9.607], [2.574, 3.857, 10.469], [1.286, 1.441, 6.357], [2.14, 6.577, 7.551], [9.206, 7.706, 5.013], [2.697, 2.163, 1.877], [8.341, 2.919, 6.779], [9.014, 1.736, 9.072], [7.577, 9.231, 1.368], [2.802, 8.626, 2.247], [0.628, 7.893, 3.32]], "Si": [[8.752, 7.145, 8.463], [1.827, 7.36, 2.439], [0.392, 0.13, 6.706], [10.197, 8.795, 4.32], [8.112, 4.983, 10.321], [8.703, 3.468, 5.286], [2.223, 2.333, 0.354], [4.947, 5.549, 5.935], [5.72, 8.391, 5.051], [6.36, 8.775, 2.316], [2.418, 7.311, 8.963], [0.147, 9.124, 9.328], [6.219, 5.956, 8.591], [5.692, 0.43, 6.768], [9.536, 2.279, 0.02], [8.36, 1.526, 7.618], [3.306, 2.025, 3.341], [5.914, 2.789, 4.635], [1.988, 5.596, 6.286], [5.772, 6.048, 0.996], [1.231, 2.832, 5.536], [2.976, 5.267, 0.711], [9.686, 6.325, 5.721], [3.814, 9.541, 3.135]], "Ti": [[9.102, 10.178, 1.591], [2.931, 10.433, 8.59]]}}, "run_times": ["a learned potential's quench at 7 K/ps in LAMMPS, 4 melts to a run, 4 runs (400 atoms): 3,668 to 4,040 s each on 4 vCPUs (AMD EPYC).", "a learned potential's quench of 6 small cells in LAMMPS (82 atoms): 264 s on 4 vCPUs (AMD EPYC).", "r²SCAN relaxation, 6 runs (77 to 82 atoms): 45 to 105 s each on 16 vCPUs (Intel Xeon).", "r²SCAN single point, 6 runs (77 to 82 atoms): 7 to 10 s each on 16 vCPUs (AMD EPYC, Intel Xeon).", "HSE06 single point, 6 runs (77 to 82 atoms): 18 to 35 s each on 16 vCPUs (Intel Xeon)."]}